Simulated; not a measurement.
{"property": "local vibrational modes of a defect", "host": "α-Al₂O₃", "formula": "Al2O3", "defect": "C on a site of Al paired with Y on a site of Al", "symbol": "C_Al–Y_Al", "charge": "+1", "space_group_of_the_host": "R-3c", "series": ["Local modes of C on a site of Al paired with another defect, in α-Al₂O₃", "Local modes of C_Al–Y_Al in α-Al₂O₃, by charge", "Local modes of C_Al–Y_Al(+1) across hosts"], "method": "Every value is calculated by DFT, and not measured, in the plane-wave PAW program VASP 6.6.1, and is in the meta-GGA r²SCAN unless it's under another method's name. The cell has 80 sites, on the lattice of r²SCAN in our DFT code, with one mean-value k-point, a cutoff of 500 eV and the PAW files Al, C_GW_new, O_GW_new and Y_sv. Its charge has a uniform background, and its forces no correction for that. Each run began with a rough one in PBEsol, from neutral atoms, whose mismatch in charge can set off a BRMIX warning there. The form and spin that it starts from were the lowest at this charge in HSE06, in a search of many sites, shapes and spins in our DFT code, on an earlier build, in which this charge is stable for some Fermi levels. That leaves out states whose carrier spreads into the host's bands. Such a search misses a lower form in about 4% of cases. r²SCAN relaxed that start, and moved the light atom (C#1) by ±0.02 Å along three axes. The other force constants began as the perfect supercell's in r²SCAN, with guessed springs for new bonds. Those that a local mode needs were then calculated, by further moves along it, until at least 95% of it lay along calculated moves. That analysis is by our own code. To compare methods, the screened hybrid HSE06 and the GGAs PBEsol and RPBE were each set to relax the defect in that cell, and to move it there along the highest of those modes, up to three (only the highest of a degenerate set), allowing for a small change in their shape. All keep that one lattice. Each method's own would change its values. There is no dispersion term, spin–orbit coupling, temperature or zero-point expansion of the lattice.", "lab_check": "For modes of heavier atoms, r²SCAN passed a check against 45 measured lines in semiconductors, with none in an oxide. It found no mode for one. Its harmonic values of the rest were 2.0% off on average and 9% at worst, and its changes between defects in one host were 8% off, with the right sign in 269 of the 270 that were over 3%. HSE06 was about 2% off, and PBEsol and RPBE 3 to 4% too low. Over both H and heavier atoms, 45 isotope shifts were 4.6% off. Most of the measured lines were read in abstracts, reviews and tables, and no mode in a gap of the host's bands was among them.", "known_error": "In 95 defects in oxides, nitrides and other crystals with wide gaps, a cell of about twice this size changed local modes by 0.5% on average and 2.6% at most, but for one that relaxed otherwise. A 2×2×2 k-mesh changed those of about 120 defects by 0.2% on average and 3% at most. Harder PAW files at 950 eV changed 115 defects' modes by 0.5% on average and 7% at most. Moving every atom changed three defects' by at most 0.2%. A mode near a band's edge can count as local in one cell and not in another, and one can be missed if it's weakly localised, above all in a gap, or if it lies mostly on a displaced neighbour. Under 1,000 cm⁻¹ HSE06's values, which come from its forces, are now and then rough. ", "definitions": "A local mode here lies outside the perfect crystal's phonon bands (over 1% above their top, or in a gap and 2.5% clear of them), and has at least 30% of its kinetic energy on the light atoms and their neighbours. The defect's other atoms may have modes of their own, which are given apart, and only where they were calculated and lie over 2% above the bands. The point group is that of the atoms within about 3 Å of the defect, to 0.05 Å. Modes that it makes degenerate are given as one, at their mean, since the cell's shape and its k-points can split them, and can lower the point group too. Wavenumbers are harmonic unless they're called anharmonic, and are for each element's commonest isotope. Whether a mode shows in infrared absorption or Raman scattering isn't calculated. A light atom's force constants and own wavenumbers are with every other atom held, along its three principal axes, and aren't lines of a spectrum. Its quartiles are those of the wavenumbers among which its kinetic energy along that axis is shared once all atoms move. Inside the host's bands these are rough, since they rest mostly on the perfect crystal's force constants, and are no sharp lines. A small v is a vacancy.", "structure_in_r²SCAN": {"shape": "One C lies 0.88 Å from a 6-fold site of Al, with 3 O at 1.29 to 1.30 Å. One Y lies 0.32 Å from a 6-fold site of Al, with 6 O at 1.98 to 2.37 Å and 1 C at 3.12 Å. Those two atoms are 3.12 Å apart.", "point_group": "C1", "atoms_Å": {"C#1": "0.000 0.000 0.000", "O#2": "-0.642 1.119 0.048", "O#3": "-0.664 -1.111 -0.005", "O#4": "1.298 0.003 0.032", "Y#5": "0.017 2.645 -1.647"}, "largest_force_left_eV/Å": 0.006}, "electrons_in_r²SCAN": {"net_spin_μB": 0, "least_gap_within_one_spin_at_the_k_point_eV": 4.05, "energies_of_other_net_spins_above_it_unrelaxed_eV": {"2 μB": 4.74}}, "top_of_the_host's_phonon_bands_in_r²SCAN": "877 cm⁻¹, from the force constants of a perfect cell of 190 sites. Those lack the long-range field of the longest longitudinal optical waves, which may lie higher, or in a gap. Without that field a gap among the optical bands can also close, and a mode in it then isn't listed.", "local_modes": [{"r²SCAN_wavenumber_cm⁻¹": 1427, "degeneracy": 1, "lies": "63% above the host's phonon bands", "shares_of_its_kinetic_energy": {"C#1": 0.75, "O#2": 0.13, "O#3": 0.09}, "moves_for_a_longest_of_1": {"C#1": "0.14 -0.99 -0.02", "O#2": "-0.16 0.33 0.01", "O#3": "0.09 0.28 0.00", "O#4": "-0.04 0.08 0.00"}, "changes_of_bonds_with_those_moves": {"C#1–O#2": 1.29, "C#1–O#3": -1.06, "C#1–O#4": -0.17}, "direction_of_C#1's_move": "89° from the c axis", "isotopes_in_r²SCAN": [{"change": "¹³C in place of ¹²C at C#1", "wavenumber_cm⁻¹": 1386, "shift_cm⁻¹": -41.7}], "by_method_cm⁻¹": {"r²SCAN": 1427, "HSE06": 1470, "PBEsol": 1417, "RPBE": 1404}, "methods'_range_as_%_of_their_mean": 4.6}, {"r²SCAN_wavenumber_cm⁻¹": 1409, "degeneracy": 1, "lies": "61% above the host's phonon bands", "shares_of_its_kinetic_energy": {"C#1": 0.75, "O#4": 0.13, "O#3": 0.07, "O#2": 0.03}, "moves_for_a_longest_of_1": {"C#1": "-0.99 -0.14 -0.01", "O#2": "0.15 -0.10 0.00", "O#3": "0.18 0.18 0.01", "O#4": "0.36 0.03 0.00"}, "changes_of_bonds_with_those_moves": {"C#1–O#2": -0.53, "C#1–O#3": -0.88, "C#1–O#4": 1.35}, "direction_of_C#1's_move": "89° from the c axis", "isotopes_in_r²SCAN": [{"change": "¹³C in place of ¹²C at C#1", "wavenumber_cm⁻¹": 1368, "shift_cm⁻¹": -41.2}], "by_method_cm⁻¹": {"r²SCAN": 1409, "HSE06": 1454, "PBEsol": 1399, "RPBE": 1384}, "methods'_range_as_%_of_their_mean": 5.0}, {"r²SCAN_wavenumber_cm⁻¹": 1058, "degeneracy": 1, "lies": "21% above the host's phonon bands", "motion": "It's mostly a motion of other atoms, with under a tenth of its kinetic energy on C#1.", "shares_of_its_kinetic_energy": {"O#3": 0.34, "O#2": 0.33, "O#4": 0.33}, "moves_for_a_longest_of_1": {"C#1": "-0.07 0.04 -0.04", "O#2": "-0.47 0.87 0.02", "O#3": "-0.45 -0.89 0.02", "O#4": "0.98 -0.01 0.04"}, "changes_of_bonds_with_those_moves": {"C#1–O#2": 0.92, "C#1–O#3": 0.99, "C#1–O#4": 1.05}, "by_method_cm⁻¹": {"r²SCAN": 1058, "HSE06": 1089, "PBEsol": 1043, "RPBE": 1038}, "methods'_range_as_%_of_their_mean": 4.9}], "light_atoms_in_r²SCAN": [{"atom": "C#1", "neighbours_Å": {"O#2": 1.291, "O#3": 1.295, "O#4": 1.298}, "principal_axes": [{"axis": "-0.16 0.99 0.01", "force_constant_eV/Å²": 69.5, "own_wavenumber_cm⁻¹": 1255, "quartiles_cm⁻¹": [860, 1430, 1430]}, {"axis": "0.99 0.16 0.01", "force_constant_eV/Å²": 67.8, "own_wavenumber_cm⁻¹": 1239, "quartiles_cm⁻¹": [870, 1410, 1410]}, {"axis": "-0.01 -0.02 1.00", "force_constant_eV/Å²": 22.6, "own_wavenumber_cm⁻¹": 716, "quartiles_cm⁻¹": [610, 810, 830]}]}], "bonds_by_method_Å": {"mean from C#1 to O#2, O#3 and O#4": {"r²SCAN": 1.295, "HSE06": 1.288, "PBEsol": 1.299, "RPBE": 1.302}}, "host_crystal": {"primitive_cell_Å": ["-4.7596 0.0000 0.0000", "2.3798 -4.1219 0.0000", "-2.3798 1.3740 4.3321"], "supercell_matrices": {"80 sites": [[-2, -2, 0], [-2, 0, 0], [0, 0, -2]]}}, "run_times": ["r²SCAN relaxation, force constants and local modes, in VASP, in the small cell (80 atoms): 2,355 s on 16 vCPUs (AMD EPYC).", "HSE06 relaxation and displacements, in VASP, in the small cell (80 atoms): 3,531 s on 16 vCPUs (AMD EPYC).", "PBEsol relaxation and displacements, in VASP, in the small cell (80 atoms): 498 s on 16 vCPUs (AMD EPYC).", "RPBE relaxation and displacements, in VASP, in the small cell (80 atoms): 513 s on 16 vCPUs (AMD EPYC).", "r²SCAN single point at another spin, in VASP, in the small cell (80 atoms): 195 s on 16 vCPUs (AMD EPYC)."]}